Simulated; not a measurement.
{"material": "Immm RbO(001) on Fm-3m GeTe(110)", "family": "junctions of semiconductors and insulators", "design": {"substrate": "GeTe Fm-3m", "film": "RbO", "fit": 1}, "method": "One abrupt interface between two stoichiometric slabs in vacuum, at 0 K, with the film strained to the substrate. Indices are on the axes of each space group's standard setting. Each crystal was relaxed beforehand in r²SCAN+rVV10 in VASP. The learned potential PET-MAD ranked its faces and endings, and with D3 chose the arrangement, and but for magnetic metals and some other magnets set the film's thinning and inner displacements and each slab's far face, which DFT holds as they are. r²SCAN+rVV10 in our DFT code (PAW, 480 eV, dipole correction) relaxed up to 6 Å on each side of the interface, and the same atoms of each slab alone, for up to three pairs of endings. The values are those of the pair with the highest work of separation less the cost of its two cuts, which is the potential's less what the bare slabs gain in DFT. Band edges are those of the unstrained bulk crystals in HSE06, plus any spin–orbit shift from r²SCAN in VASP, lined up by the atoms' potentials in each slab's middle, and followed to the interface along any field there.", "check_against_measurements": {"summary": "The valence offsets were compared with published measurements on 103 pairs, whatever face was measured, and the conduction offsets on 40, many of them derived from measured gaps. They were 0.91 and 0.93 eV off (root mean square). Half of the valence offsets were within 0.38 eV, but 19 missed by over 1 eV, and the worst by 3.9 eV. Sorted afterwards, those with a face that is said to be made neutral by a partly filled plane, or with a warning of a field, did no better than predicting no change, and those with a gap of over 6 eV were about 1.2 eV off. The work and the dipole are unchecked. About a fifth of the library was added after this comparison: most of its magnets, ordered alloys and semimetals, every crystal of over 24 atoms, and those with Pr, Nd or a noble gas.", "properties": {"valence offset": {"bar": "missed, with a mean error in a change of 0.92 eV, against a bar of 0.35 and 1.76 for predicting no change", "least_change_taken_as_resolved": "0.95 eV"}, "conduction offset": {"bar": "missed, with a mean error in a change of 0.70 eV, against a bar of 0.35 and 1.42 for predicting no change", "least_change_taken_as_resolved": "0.95 eV"}}}, "known_limit": "Our DFT code often warns that a k-mesh, which is shifted off Γ, lacks the crystal's symmetry. For 107 bulk crystals with that warning, the HSE06 gaps were within 0.1 eV of VASP's. Its effect on the slabs is untested.", "warnings": ["Spin–orbit coupling may close or invert GeTe's gap, which these edges don't allow for, so they may be out by a few tenths of an eV.", "Nothing tests how far the two crystals would react in time, or whether this interface could be grown. Other faces, endings or oxygen contents can give very different values."], "caution": "Some of these results are doubtful; see the notes after them.", "substrate": {"formula": "GeTe", "space_group": "Fm-3m", "lattice_lengths_A": [5.945, 5.945, 5.945], "face": "(110)", "cells_in_the_ending": 1, "outer_planes_before_relaxing": "GeTe, GeTe at 2.1 Å", "on_the_relaxed_bare_face": "each element's outermost atom lies at a depth of 0.0 Å for Te and 0.3 Å for Ge", "hse06_gap_eV": 0.28, "r2scan_rvv10_gap_without_spin_orbit_coupling_eV": 0.12, "spin_orbit_coupling_included": true, "bare_ionisation_energy_eV": 4.58, "bare_electron_affinity_eV": 4.3}, "film": {"formula": "RbO", "space_group": "Immm", "lattice_lengths_A": [4.14, 5.951, 7.025], "face": "(001)", "cells_in_the_ending": 1, "outer_planes_before_relaxing": "Rb, O₂ at 1.7 Å (the cut goes through a plane of Rb₂, and leaves it partly filled, with Rb)", "on_the_relaxed_bare_face": "each element's outermost atom lies at a depth of 0.0 Å for Rb and 1.5 Å for O", "note": "The lattice lengths are the unstrained crystal's, and the bare levels the strained film's.", "hse06_gap_eV": 3.5, "r2scan_rvv10_gap_without_spin_orbit_coupling_eV": 2.21, "spin_orbit_coupling_included": true, "bare_ionisation_energy_eV": 2.17, "bare_electron_affinity_eV": -1.33}, "fit": "1 cell of RbO(001) on 1 of GeTe(110), with [100] along [1-10], in 25.0 Å² and 46 atoms; the film is strained by +1.5% and −0.1% in the plane and −0.4% along its normal", "values": {"valence_offset_eV": -0.45, "conduction_offset_eV": 2.77, "work_of_separation_J_per_m2": 0.44, "shortest_distance_across_A": 3.79, "interface_dipole_eV": -2.85, "alignment": "straddling (type I), with the lower conduction edge in GeTe and the higher valence edge in GeTe"}, "standard_errors": {"valence_offset_eV": 0.2, "conduction_offset_eV": 0.2, "interface_dipole_eV": 0.2}, "definitions": {"valence_offset_eV": "The film's valence edge less the substrate's.", "conduction_offset_eV": "The film's conduction edge less the substrate's.", "work_of_separation_J_per_m2": "The energy to part the interface into two relaxed slabs, with the film still strained.", "shortest_distance_across_A": "The shortest distance between an atom of the substrate and one of the film.", "interface_dipole_eV": "How far joining raises the film's levels against the substrate's, from where a common vacuum level puts them.", "standard_errors": "Rough allowances for tied endings, a field in a slab, charge in r²SCAN's bands or a semimetal's gap on the k-mesh. They aren't statistical, and leave out the method's own error."}, "search": ["the learned potential PET-MAD, with D3's dispersion, relaxed 32 placings, and has a work of separation of 0.59 J/m² for this one", "GeTe ends, before relaxing and in one cell of its face, in GeTe, GeTe at 2.1 Å", "RbO ends, before relaxing and in one cell of its face, in Rb, O₂ at 1.7 Å (the cut goes through a plane of Rb₂, and leaves it partly filled, with Rb)"], "other_endings": [], "bonding": "shortest distance across 3.79 Å (Rb–Ge, the film's atom first); contacts within 1.17 times their covalent radii and 0.7 Å of both atoms' shortest: Rb–Ge 8.0 per nm² at 3.79–3.80 Å, Rb–Te 8.0 per nm² at 3.84–3.85 Å", "structure": {"cell_A": [[4.204, 0.0, 0.0], [0.0, 5.945, 0.0], [0.0, 0.0, 57.6]], "symbols": "Ge Te Ge Te Ge Te Ge Te Ge Te Ge Te Ge Te Ge Te Ge Te Ge Te Ge Te Rb O O Rb Rb O O Rb Rb O O Rb Rb O O Rb Rb O O Rb Rb O O Rb", "substrate_atoms": 22, "positions_from_the_learned_potential_A": [[0.0, 0.17, 7.01], [0.0, 2.89, 6.71], [2.11, 3.04, 8.6], [2.1, 5.88, 8.84], [0.0, 0.19, 11.13], [4.2, 2.92, 11.04], [2.1, 2.97, 13.08], [2.1, 0.0, 13.08], [0.0, 0.0, 15.18], [0.0, 2.97, 15.18], [2.1, 2.97, 17.28], [2.1, 0.0, 17.28], [0.0, 0.0, 19.39], [0.0, 2.97, 19.39], [2.1, 2.97, 21.49], [2.1, 0.0, 21.49], [0.0, 5.78, 23.42], [4.2, 3.05, 23.57], [2.1, 2.95, 25.86], [2.1, 0.12, 25.74], [4.2, 5.82, 27.55], [4.2, 3.14, 27.8], [0.0, 4.06, 50.89], [2.1, 4.83, 49.32], [2.1, 3.31, 49.32], [0.01, 4.07, 47.61], [2.11, 1.1, 47.69], [0.01, 1.85, 45.91], [0.01, 0.34, 45.9], [2.11, 1.1, 44.21], [0.01, 4.07, 44.13], [2.12, 4.82, 42.42], [2.11, 3.32, 42.42], [0.01, 4.07, 40.71], [2.11, 1.1, 40.63], [0.02, 1.85, 38.92], [0.01, 0.35, 38.92], [2.11, 1.1, 37.21], [0.01, 4.07, 37.13], [2.11, 4.83, 35.49], [2.11, 3.34, 35.48], [0.0, 4.1, 33.61], [2.09, 1.11, 33.74], [4.19, 1.87, 32.13], [4.19, 0.39, 32.08], [2.09, 1.19, 30.39]], "relaxed_positions_A": [[0.0, 0.17, 7.01], [0.0, 2.89, 6.71], [2.11, 3.04, 8.6], [2.1, 5.88, 8.84], [0.0, 0.19, 11.13], [4.2, 2.92, 11.04], [2.1, 2.97, 13.08], [2.1, 0.0, 13.08], [0.0, 0.0, 15.18], [0.0, 2.97, 15.18], [2.1, 2.97, 17.28], [2.1, 0.0, 17.28], [0.0, 0.0, 19.39], [0.0, 2.97, 19.39], [2.1, 2.97, 21.49], [2.1, 0.0, 21.49], [-0.0, 5.76, 23.44], [4.2, 3.02, 23.61], [2.1, 2.91, 25.87], [2.1, 0.07, 25.75], [4.2, 5.76, 27.59], [4.2, 3.1, 27.82], [-0.01, 4.07, 50.9], [2.1, 4.84, 49.34], [2.1, 3.32, 49.34], [-0.0, 4.08, 47.62], [2.11, 1.11, 47.7], [0.0, 1.86, 45.92], [0.0, 0.35, 45.92], [2.11, 1.11, 44.23], [0.01, 4.08, 44.15], [2.11, 4.83, 42.44], [2.1, 3.33, 42.44], [0.01, 4.08, 40.73], [2.11, 1.11, 40.65], [0.01, 1.86, 38.94], [0.0, 0.36, 38.94], [2.11, 1.11, 37.23], [0.01, 4.08, 37.15], [2.11, 4.83, 35.47], [2.11, 3.34, 35.46], [0.0, 4.1, 33.62], [2.1, 1.11, 33.78], [4.2, 1.86, 32.14], [4.2, 0.4, 32.09], [2.1, 1.21, 30.43]], "largest_force_eV_per_A": 0.013}, "notes_on_the_results": {"warnings": ["Alone, the slab of RbO has states deep in its gap, as a face that isn't fully reconstructed does. Its bare levels, the dipole and the work may therefore be far from a real surface's, and so may the line-up where the crystals hardly bond.", "In r²SCAN's narrower gaps the two crystals' bands overlap, so charge that passes between them may make the offsets too small."]}, "run_times": ["structure search with the learned potential PET-MAD and D3 (46 atoms): 119 s on 16 vCPUs (AMD EPYC).", "r²SCAN+rVV10 potentials and edges of a bulk crystal in our DFT code, 2 runs (2 to 4 atoms): 3 to 5 s each on 16 vCPUs (AMD EPYC).", "HSE06 band edges of a bulk crystal in our DFT code, 2 runs (2 to 4 atoms): 5 to 6 s each on 16 vCPUs (AMD EPYC).", "r²SCAN+rVV10 relaxation of a slab in our DFT code, 2 runs (24 to 46 atoms): 107 to 1,214 s each on 16 vCPUs (AMD EPYC).", "r²SCAN+rVV10 single point of a slab in our DFT code, 2 runs (24 to 46 atoms): 49 to 286 s each on 16 vCPUs (AMD EPYC).", "r²SCAN+rVV10 relaxation of a slab in our DFT code (22 atoms): 45 s on 16 vCPUs (AMD EPYC).", "r²SCAN+rVV10 single point of a slab in our DFT code (22 atoms): 14 s on 16 vCPUs (AMD EPYC)."]}